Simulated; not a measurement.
{"formula": "Ra3P4", "space_group": "Fdd2", "property": "electric field gradients and quadrupole couplings", "method": {"name": "r²SCAN+rVV10", "program": "dft", "known_error": "In our tests on 74 crystals, 83 quadrupole couplings of various elements lay typically 10% from the measured ones, and within 25% four times in five, though small ones can be far off."}, "notes": ["The gradients are for atoms at rest. Vzz is the tensor's principal value of largest size. A site's number counts its element's sites in the structure's order.", "We haven't compared a gradient at Ra1 and Ra2 with measurement, so the known error doesn't cover it.", "The values leave out spin–orbit coupling.", "The remaining notes are on the crystal's structure and ground state.", "Nearly all the compounds of Ra from which the hull is built are copies of like elements' compounds, so a missing competing phase is likelier than usual."], "caution": "Some of these results are doubtful; see the notes after them.", "values": {"sites": {"Ra1": {"Vzz_1e21_V_per_m2": 19.4, "asymmetry": 0.8}, "Ra2": {"Vzz_1e21_V_per_m2": -12.5, "asymmetry": 0.27}, "P1": {"Vzz_1e21_V_per_m2": -10.4, "asymmetry": 0.75, "Vzz_axis": "at 88° to its shortest bond (to P)"}, "P2": {"Vzz_1e21_V_per_m2": 10.8, "asymmetry": 0.13, "Vzz_axis": "towards a neighbouring P"}}}, "structure": {"cell": {"a": 15.193, "b": 18.567, "c": 6.394}, "sites": [["Ra", "8a", 0, 0, 0], ["Ra", "16b", 0.0074, 0.1704, 0.4881], ["P", "16b", 0.0757, 0.4964, 0.0076], ["P", "16b", 0.1, 0.1727, 0.9728]], "relaxed_in": "r²SCAN+rVV10", "starting_structure": "a guess, made by putting other elements into another crystal's structure, with its cell estimated from like compounds, by learned potentials and a fit to DFT's volumes"}, "ground_state": {"method": "r²SCAN+rVV10", "program": "dft", "energy_above_hull_meV_per_atom": 0, "magnetic_order": "none"}, "notes_on_the_results": {"notes": ["By Löwdin's projections, P1's p orbital along the axis of Vzz holds 1.47 electrons, and the two across it 1.06 each on average; P2's p orbital along the axis of Vzz holds 0.99 electrons, and the two across it 1.42 each on average. These counts move charge from anions to cations, so they compare only between sites with like neighbours, and to about 0.03 electron. In our tests such counts followed large changes of a gradient, but not always those of about 10%.", "Where the asymmetry is near 1, Vzz's sign and axis say little.", "The remaining notes are on the crystal's structure and ground state.", "At its size, the gap in r²SCAN+rVV10 is typically 20 to 40% too narrow, by our tests, and can be under half the real one."]}, "run_times": {"this_property": ["r²SCAN+rVV10 single point with electric field gradients (14 atoms, 96 k-points): 2.1 min on 4 vCPUs (Intel Xeon).", "r²SCAN+rVV10 single point (14 atoms, 96 k-points): 2.7 min on 4 vCPUs (Intel Xeon).", "Together these used 19 vCPU-minutes."]}}